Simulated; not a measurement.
{"film": "amorphous In–Ga–Zn oxide (In:Ga:Zn = 5:1:3)", "defect": "one Cl in place of an O", "series": "Cl atoms in place of O in amorphous In–Ga–Zn oxide (In:Ga:Zn = 5:1:3), from site to site", "method": "Plane-wave PAW DFT in our DFT code, at the one k-point (¼, ¼, ¼) and at the film's own fixed lattice. r²SCAN found the structures, with the middle of a smooth cutoff at 330 eV in the searches and then at 540 eV. HSE06, DD-PBE0 and HISS are single points at those structures, at 510 eV. DD-PBE0 has 1/ε∞ = 0.255 of exact exchange, by the film's calculated ε∞, and HISS is a double range-separated hybrid. An even number of electrons was relaxed without spin, and then tested for a lower magnetic state in r²SCAN, but not in the hybrids. \"HSE06, relaxed\" is no single point, but has each structure converged again in HSE06. At each charge DFT relaxed starting structures about the site. Where a first round of those gave a form of the wanted sort, with an even number of electrons, a learned potential proposed more. The lowest form of that sort was taken, which needn't be the lowest in the cell. Where hops were searched, it then settled, step by step, into any lower minimum that it reaches with its charge kept, either over less than 0.2 eV or, if that minimum is no hop away, by a way no higher than its lowest hop. The film wasn't annealed about it. At +1 it's the ion Cl⁻ at the chosen O's site, or within 2.5 Å of it. At −1, r²SCAN searched for a form that traps two further electrons on metals, of which one lies within 4.2 Å of that site or of the ion. Where there is none, or the level (+1/−1) lies over the conduction edge, it's a shallow donor as far as this search shows, and any such trap is at most metastable. Its starts had the ion at or beside its site, so that form and level are for an ion that has had no time to diffuse away. Parting into a neutral vacancy and a distant ion is often lower, and is estimated apart, where both were calculated. That adds the vacancy's formation energy to that of the added ion that is its cell's lowest in r²SCAN, with no interaction or barrier. Charge 0 wasn't searched, since all three traps of one electron that we tested gave it to the band in a larger cell. A hop moves the defect by over 1.5 Å, or changes which anions are bonded to each other. It keeps its charge all the way, and in r²SCAN has a barrier back of at least 0.15 eV. Ways on which the charge leaves for a band weren't aimed at, and don't count. A move of under 2.5 Å counts only if the ion both loses a metal and gains one. Changing places with an O was hardly searched. A hop may only cross the void that it's in, and leaving that can take several times as much, so the lowest doesn't show how mobile it is. Its hops were aimed at places between the film's atoms. Most leave its own site vacant, though an O may move in. Those by way of a second vacancy, which may be far lower, weren't searched. A hop's barrier is r²SCAN's highest saddle over the start, with no zero-point energy or correction for images. Where it has several, those within 0.1 eV of that one were tested too, and some lower ones, as where its prefactor is large. Its rate adds the waiting time over any of them that lengthens the wait by a quarter or more in some method. An untested one may still be the slowest. A rate is along that one way, and counts no time in any minimum but the start. A hop's end may fall further. A single hop may be undone, so these aren't the activation energies of diffusion. Climbing-image nudged elastic bands (NEBs) ran towards the likeliest neighbouring minima. A saddle was sought at each hump, and any that converged was relaxed down both sides, until saddles, or NEBs with no hump, joined the two ends, or a few rounds had run. The lowest hops found are given, with each sort of end in turn. Rates are from harmonic transition-state theory with quantum modes and no thermal expansion, times Skodje and Truhlar's tunnelling factor for a parabolic barrier. A prefactor is one saddle's rate divided by exp(−barrier/kT), so it includes the zero-point energy, which the barrier leaves out. Every method's rate has r²SCAN's prefactor, in which any other mode within 15 cm⁻¹ of zero counts as 15. The modes are the whole cell's, at the lower cutoff. Structures and charges are r²SCAN's. A way that was still unjoined after a few rounds of NEBs was dropped, unless those put it under every joined hop, in which case more were run. In, Ga and Zn count as bonded to O, F or N within 2.65, 2.35 and 2.5 Å, and to Cl within 0.35 more. Two anions are bonded within 2.1 Å, or 2.3 with Cl. A metal's count of O leaves out an added O₂. Its bond to O is broken or made if it passes that length by 0.15 Å on both sides.", "film's_making": "The film is modelled by 6 cubic, periodic and stoichiometric cells of 168 atoms, with no surface and no hydrogen of their own. A learned potential cooled each from a melt, at 10 K/ps from 1,900 to 700 K, at no pressure. 2 more of this film's cells were dropped for beginning to crystallise. r²SCAN relaxed the cells to zero pressure, though a cube keeps a shear stress of about 1 GPa, and aged them: it put a vacancy (neutral, and +2) or a proton at each O, or a hydride beside each metal atom, relaxed, undid that and relaxed again, and kept any form that was over 0.04 eV lower with no O–O or metal–metal bond. A wider search can still find lower ones. A sputtered or ALD film isn't made so, and its structure may differ.", "known_errors": "At 14 sites of seven such defects in two compositions, r²SCAN's search was repeated with about twice the starts and paths. Two, of F and Cl in an O's place, found lower starts and hadn't ended. Of the others' 14 lowest barriers, eight stayed within 0.05 eV, and six fell, by 3 to 23%, so a lower hop is often missed. Converged again in cells four times as large, in r²SCAN at the lower cutoff, 13 barriers moved by 0.06 eV (root mean square; 4% of their mean), and one of them by about 20%. Another, which moves 26 atoms, didn't converge there. At the same structures, 94 r²SCAN barriers, none of them O₂'s, differed in VASP by 0.05 eV (root mean square; 4% of their mean), and the oxide ion's by 9%. Against the RPA at the same structures, 131 barriers of F, Cl, N₂ and the oxide ion differed by 8% in r²SCAN, 4% in HSE06, 5% in DD-PBE0 and 14% in HISS (root mean squares, over their mean of 1.3 eV). These defects' prefactors weren't tested, and nor was the harmonic approximation.", "lab_check": "We know of no measured barrier or rate that is surely this defect's, so these values are unchecked.", "cell": {"atoms": "In40 Ga8 Zn24 O96", "side_Å": 12.89, "film's_density_g/cm³": 6.31}, "site": "cell 1, site 163 (In2Zn), an O that was chosen at random, apart from its cell's others", "charges": [{"charge": "+1", "start": {"it_is": "a chloride ion", "its_anions": [{"atom": "Cl", "its_metals_(and_how_many_O_each_has)": "In at 2.49 Å (4 O), Zn at 2.66 Å (4 O), Zn at 2.79 Å (4 O), In at 2.79 Å (5 O), In at 2.84 Å (5 O)", "Bader_charge_e": -0.64}]}, "search": "54 relaxations at neighbouring places, 39 NEBs and 35 saddles, some of which may be the same", "hops": [{"hop": "Cl moves to another place", "its_move_Å": 2.44, "its_metals": {"kept": "InZn", "lost": "In2Zn", "gained": "In"}, "from_its_site_at_the_start_and_the_end_Å": [0.7, 2.8], "an_O_ends_within_1_Å_of_where_it_was": false, "saddles_on_the_way": 6, "film's_change": {"furthest_move": "O by 2.85 Å", "move_over_0.5_Å": "5 O, 1 Cl, 2 Zn, 1 In and 1 Ga", "bonds_broken": "5 In–O and 1 Zn–O", "bonds_made": "7 In–O and 4 Zn–O"}, "saddle": {"its_unstable_mode_moves_most": "O", "its_anions": [{"atom": "Cl", "its_metals_(and_how_many_O_each_has)": "Zn at 2.31 Å (3 O), In at 2.57 Å (5 O), In at 2.94 Å (5 O)", "Bader_charge_e": -0.64}], "moving_O's_metals": "Zn at 1.92 Å (4 O), In at 2.04 Å (5 O), In at 2.09 Å (5 O)", "atoms_within_3.5_Å_of_the_moving_O_xyz": "O 0.00 0.00 0.00; Zn -1.01 -1.31 0.98; In -0.65 1.24 -1.49; In 1.90 -0.19 0.86; O 0.87 -1.86 1.64; O 1.32 1.19 -2.36; In 1.05 -1.45 -2.37; O 2.41 -1.65 -0.69; O -2.63 0.66 -1.31; O -0.73 -0.68 -2.88; Cl 0.38 3.14 0.49; Zn 0.07 2.05 2.51; O 1.97 1.38 2.29; O -1.88 -2.79 -0.22; O 3.29 1.17 -0.11", "imaginary_wavenumber_cm⁻¹": 68}, "end": {"it_is": "a chloride ion", "its_anions": [{"atom": "Cl", "its_metals_(and_how_many_O_each_has)": "Zn at 2.43 Å (4 O), In at 2.52 Å (4 O), In at 2.81 Å (5 O)", "Bader_charge_e": -0.64}]}, "end_over_the_start_eV": {"r²SCAN": 0.97, "HSE06": 1.03, "DD-PBE0": 1.03, "HISS": 1.15}, "barrier_eV": {"r²SCAN": 1.15, "HSE06": 1.06, "DD-PBE0": 1.06, "HSE06, relaxed": 1.07}, "barrier's_range_across_methods": {"eV": 0.11, "percent_of_their_mean": 10}, "zero-point_change_eV": 0.02, "rates": {"100 °C": {"prefactor_THz": 5.8, "log10_of_the_rate_per_second": {"r²SCAN": -2.8, "HSE06": -1.6, "DD-PBE0": -1.6, "HISS": -1.4, "HSE06, relaxed": -1.7}, "range_in_decades": 1.4}, "250 °C": {"prefactor_THz": 6.5, "log10_of_the_rate_per_second": {"r²SCAN": 1.7, "HSE06": 2.6, "DD-PBE0": 2.6, "HISS": 2.7, "HSE06, relaxed": 2.5}, "range_in_decades": 1.0}, "400 °C": {"prefactor_THz": 6.9, "log10_of_the_rate_per_second": {"r²SCAN": 4.2, "HSE06": 4.9, "DD-PBE0": 4.9, "HISS": 5.0, "HSE06, relaxed": 4.8}, "range_in_decades": 0.8}}, "notes": ["In HSE06, DD-PBE0, HISS and relaxed HSE06 there is little or no barrier back, so the end wouldn't last."]}], "barriers_of_the_other_hops_that_were_found,_in_r²SCAN_at_the_lower_cutoff_eV": [2.88, 3.13, 3.29, 3.46], "notes": ["While its hops were searched, it settled 0.20 eV under the first search's lowest form, in r²SCAN, and they start from there."]}], "note_on_the_runs": "A run of rough relaxations has up to four, with the time of all and the steps of the longest.", "run_times": ["rough r²SCAN relaxations of a search, in our DFT code, 15 runs (168 atoms): 364 to 2,387 s each on 4 vCPUs (AMD EPYC, Intel Xeon).", "rough r²SCAN bands, with their saddles and descents, in our DFT code, 39 runs (168 atoms): 161 to 6,801 s each on 4 vCPUs (AMD EPYC, Intel Xeon).", "r²SCAN saddle search and single point, in our DFT code (168 atoms): 335 s on 8 vCPUs (Intel Xeon).", "single points in HSE06, DD-PBE0, HISS, with the search for lower states, in our DFT code, 2 runs (168 atoms): 39 to 46 s each on one H100.", "HSE06 saddle search and single point, in our DFT code (168 atoms): 33 s on one H100.", "r²SCAN relaxation and single point, in our DFT code (168 atoms): 189 s on 8 vCPUs (AMD EPYC).", "HSE06 relaxation and single point, in our DFT code (168 atoms): 408 s on 16 vCPUs (AMD EPYC).", "the whole cell's rough r²SCAN force constants, by finite differences, in our DFT code, 2 runs (168 atoms): 186 to 202 s each on one H100."]}